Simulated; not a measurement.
{"series": "Paramagnetic pairs with Fe on a site of Ga in wurtzite GaN, at the charge -1", "what_changes": "its partner (a small v is a vacancy)", "about": "These values are gathered from the members' own records, and the series may have further members that aren't given here. A pair of members is compared in the methods that have both. The methods disagree on it if two put it in opposite orders, each by more than any stated margin, and it's otherwise too close to tell if one is within that margin. Signs are counted likewise. A percentage is null where the mean size is within the margin. Agreement between methods doesn't show that they're right.", "quantities": [{"quantity": "the principal hyperfine coupling of ⁶⁹Ga, for the shell and along the axis where it's largest in HSE06, in MHz", "methods_and_checks": ["These are calculated by DFT in VASP, in HSE06, a dielectric-dependent PBE0, r²SCAN and PBEsol, all at HSE06's static structure, with no spin–orbit coupling. Even in the hybrids, a small isotropic part can be off by tens of per cent or more for that reason, as each record's tests on radicals show. Each cell has one k-point. For the same spin density a coupling goes as 1/S. Against measured couplings, HSE06's median error in size was 7% for nuclei other than transition-metal guests' own, which passed our check, and 39% for those, which missed it: d³ and d⁵ ions were too small, and the d⁷ and d⁸ ions of Co, Ni and Cu too large."], "members": [{"member": "As_N, S = 2", "note": "averaged over more symmetry than its spin has in this cell. In PBEsol this coupling differs between the one k-point and a mesh by 13% of the larger.", "HSE06": 17.4, "DD-PBE0": 19.3, "r²SCAN": 23.8, "PBEsol": 29.3}, {"member": "B_Ga, S = 2", "HSE06": 9.73, "DD-PBE0": 10.5, "r²SCAN": 12.5, "PBEsol": 14.2}, {"member": "Be_Ga, S = 5/2", "HSE06": 11.2, "DD-PBE0": 12.3, "r²SCAN": 12.9, "PBEsol": 17.0}, {"member": "Ca_Ga, S = 5/2", "HSE06": 12.0, "DD-PBE0": 13.1, "r²SCAN": 14.1, "PBEsol": 17.2}, {"member": "Cd_Ga, S = 5/2", "HSE06": 11.7, "DD-PBE0": 12.9, "r²SCAN": 13.9, "PBEsol": 17.3}, {"member": "F_i, S = 5/2", "HSE06": 8.57, "DD-PBE0": 9.32, "r²SCAN": 9.76, "PBEsol": 12.2}, {"member": "Li_Ga, S = 3", "note": "another state is lower", "HSE06": -16.7, "DD-PBE0": -16.1, "r²SCAN": -17.0, "PBEsol": -12.4}, {"member": "Mg_Ga, S = 5/2", "HSE06": 11.2, "DD-PBE0": 12.3, "r²SCAN": 13.1, "PBEsol": 16.4}, {"member": "N_i, S = 3/2", "HSE06": 19.8, "DD-PBE0": 21.6, "r²SCAN": 25.7, "PBEsol": 31.8}, {"member": "P_N, S = 2", "HSE06": 15.3, "DD-PBE0": 16.6, "r²SCAN": 18.2, "PBEsol": 21.6}, {"member": "Zn_Ga, S = 5/2", "HSE06": 11.3, "DD-PBE0": 12.5, "r²SCAN": 13.4, "PBEsol": 16.9}, {"member": "v_Ga, S = 3/2", "note": "another state is close; has opposed spins", "HSE06": 49.6}]}, {"quantity": "the principal hyperfine coupling of ¹⁴N, for the shell and along the axis where it's largest in HSE06, in MHz", "methods_and_checks": ["These are calculated by DFT in VASP, in HSE06, a dielectric-dependent PBE0, r²SCAN and PBEsol, all at HSE06's static structure, with no spin–orbit coupling. Even in the hybrids, a small isotropic part can be off by tens of per cent or more for that reason, as each record's tests on radicals show. Each cell has one k-point. For the same spin density a coupling goes as 1/S. Against measured couplings, HSE06's median error in size was 7% for nuclei other than transition-metal guests' own, which passed our check, and 39% for those, which missed it: d³ and d⁵ ions were too small, and the d⁷ and d⁸ ions of Co, Ni and Cu too large."], "members": [{"member": "As_N, S = 2", "note": "averaged over more symmetry than its spin has in this cell", "HSE06": 5.59, "DD-PBE0": 5.88, "r²SCAN": 6.56, "PBEsol": 7.32}, {"member": "B_Ga, S = 2", "HSE06": 4.35, "DD-PBE0": 4.54, "r²SCAN": 5.83, "PBEsol": 5.02}, {"member": "Be_Ga, S = 5/2", "HSE06": 7.02, "DD-PBE0": 6.96, "r²SCAN": 8.41, "PBEsol": 6.48}, {"member": "Ca_Ga, S = 5/2", "HSE06": 7.7, "DD-PBE0": 7.55, "r²SCAN": 9.25, "PBEsol": 7.0}, {"member": "Cd_Ga, S = 5/2", "HSE06": 7.75, "DD-PBE0": 7.6, "r²SCAN": 9.3, "PBEsol": 6.9}, {"member": "F_i, S = 5/2", "HSE06": 8.88, "DD-PBE0": 9.0, "r²SCAN": 10.6, "PBEsol": 9.21}, {"member": "Li_Ga, S = 3", "note": "another state is lower", "HSE06": 16.9, "DD-PBE0": 16.0, "r²SCAN": 19.4, "PBEsol": 11.1}, {"member": "Mg_Ga, S = 5/2", "HSE06": 6.88, "DD-PBE0": 6.83, "r²SCAN": 8.24, "PBEsol": 6.32}, {"member": "N_i, S = 3/2", "HSE06": 7.81, "DD-PBE0": 8.13, "r²SCAN": 10.1, "PBEsol": 8.95}, {"member": "P_N, S = 2", "HSE06": 4.38, "DD-PBE0": 4.61, "r²SCAN": 5.14, "PBEsol": 5.77}, {"member": "Zn_Ga, S = 5/2", "HSE06": 7.12, "DD-PBE0": 6.97, "r²SCAN": 8.64, "PBEsol": 6.3}, {"member": "v_Ga, S = 3/2", "note": "another state is close; has opposed spins", "HSE06": -38.1}]}]}